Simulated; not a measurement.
{"formula": "Ba3YSb3", "space_group": "C2/c", "property": "band gap", "method": {"name": "HSE06, without phonons or spin–orbit coupling, but for the values that name the coupling", "program": "dft"}, "notes": ["The change that spin–orbit coupling makes to the gap is from HSE06 made self-consistent with it.", "In our tests on 16 gaps under 4 eV, HSE06 with the coupling was 0.2 eV narrower than measured on average, and it can be 1 eV narrower in an ionic crystal.", "Coordinates of k are in the reciprocal axes of the conventional cell."], "structure": {"cell": {"a": 10.601, "b": 13.646, "c": 8.612, "beta": 119.89}, "sites": [["Ba", "4a", 0, 0, 0], ["Ba", "8f", 0.1668, 0.2925, 0.1966], ["Y", "4e", 0, 0.5591, 0.25], ["Sb", "4e", 0, 0.7873, 0.25], ["Sb", "8f", 0.2017, 0.4312, 0.5707]], "relaxed_in": "r²SCAN+rVV10", "starting_structure": "a guess, made by putting other elements into another crystal's structure, and relaxing or resizing it with learned potentials"}, "values": {"band_gap_eV": 0.74, "gap_type": "indirect", "valence_top_at": "Γ", "conduction_bottom_at": "zone-boundary point k = (0, 1, 0)", "least_direct_gap_eV": 0.96, "least_direct_gap_at": "Γ", "band_gap_with_spin_orbit_eV": 0.68, "least_direct_gap_with_spin_orbit_eV": 0.9}, "ground_state": {"method": "r²SCAN+rVV10", "program": "dft", "energy_above_hull_meV_per_atom": 0, "band_gap_eV": 0.52, "band_gap_with_spin_orbit_eV": 0.48, "magnetic_order": "none"}, "notes_on_the_results": {"on_the_method": {"known_error": "In our tests on 27 semiconductors to which it gave under 1 eV, HSE06 missed the measured gap by 0.2 eV on average."}}, "run_times": {"this_property": ["HSE06 single point with band energies (14 atoms, 36 k-points, bands at 3 k-points): 2.0 min on 32 vCPUs (Intel Xeon).", "HSE06 single point (14 atoms, 8 k-points): 16 s on 16 vCPUs (AMD EPYC).", "HSE06+SOC single point (14 atoms, 8 k-points): 88 s on 16 vCPUs (AMD EPYC).", "Together these used 92 vCPU-minutes."]}}